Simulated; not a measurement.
{"material": "P-3m1 La₂O₂Se(0001) on Pbcn MgTe₂O₅(010)", "family": "junctions of semiconductors and insulators", "design": {"substrate": "MgTe2O5", "film": "La2O2Se", "fit": 1}, "method": "One abrupt interface between two stoichiometric slabs in vacuum, at 0 K, with the film strained to the substrate. Indices are on the axes of each space group's standard setting. Each crystal was relaxed beforehand in r²SCAN+rVV10 in VASP. The learned potential PET-MAD ranked its faces and endings, and with D3 chose the arrangement, and but for magnetic metals and some other magnets set the film's thinning and inner displacements and each slab's far face, which DFT holds as they are. r²SCAN+rVV10 in our DFT code (PAW, 480 eV, dipole correction) relaxed up to 6 Å on each side of the interface, and the same atoms of each slab alone, for up to three pairs of endings. The values are those of the pair with the highest work of separation less the cost of its two cuts, which is the potential's less what the bare slabs gain in DFT. Band edges are those of the unstrained bulk crystals in HSE06, plus any spin–orbit shift from r²SCAN in VASP, lined up by the atoms' potentials in each slab's middle, and followed to the interface along any field there.", "check_against_measurements": {"summary": "The valence offsets were compared with published measurements on 103 pairs, whatever face was measured, and the conduction offsets on 40, many of them derived from measured gaps. They were 0.91 and 0.93 eV off (root mean square). Half of the valence offsets were within 0.38 eV, but 19 missed by over 1 eV, and the worst by 3.9 eV. Sorted afterwards, those with a face that is said to be made neutral by a partly filled plane, or with a warning of a field, did no better than predicting no change, and those with a gap of over 6 eV were about 1.2 eV off. The work and the dipole are unchecked. About a fifth of the library was added after this comparison: most of its magnets, ordered alloys and semimetals, every crystal of over 24 atoms, and those with Pr, Nd or a noble gas.", "properties": {"valence offset": {"bar": "missed, with a mean error in a change of 0.92 eV, against a bar of 0.35 and 1.76 for predicting no change", "least_change_taken_as_resolved": "0.95 eV"}, "conduction offset": {"bar": "missed, with a mean error in a change of 0.70 eV, against a bar of 0.35 and 1.42 for predicting no change", "least_change_taken_as_resolved": "0.95 eV"}}}, "warnings": ["Only those faces of MgTe₂O₅ that have small cells were tried, so it may have one of lower energy.", "Nothing tests how far the two crystals would react in time, or whether this interface could be grown. Other faces, endings or oxygen contents can give very different values."], "substrate": {"formula": "MgTe2O5", "space_group": "Pbcn", "lattice_lengths_A": [7.217, 10.587, 5.939], "face": "(010)", "cells_in_the_ending": 1, "outer_planes_before_relaxing": "MgO₃, Te₂ at 1.0 Å, O₂ at 1.6 Å, O₂ at 2.5 Å", "on_the_relaxed_bare_face": "each element's outermost atom lies at a depth of 0.0 Å for O, 0.4 Å for Mg and 1.0 Å for Te", "hse06_gap_eV": 3.27, "r2scan_rvv10_gap_without_spin_orbit_coupling_eV": 2.68, "spin_orbit_coupling_included": true, "bare_ionisation_energy_eV": 6.4, "bare_electron_affinity_eV": 3.13}, "film": {"formula": "La2O2Se", "space_group": "P-3m1", "lattice_lengths_A": [4.074, 4.074, 7.153], "face": "(0001)", "cells_in_the_ending": 1, "outer_planes_before_relaxing": "O, La at 0.6 Å, Se at 2.7 Å", "on_the_relaxed_bare_face": "each element's outermost atom lies at a depth of 0.0 Å for O, 0.6 Å for La and 2.6 Å for Se", "note": "The lattice lengths are the unstrained crystal's, and the bare levels the strained film's.", "hse06_gap_eV": 3.26, "r2scan_rvv10_gap_without_spin_orbit_coupling_eV": 2.71, "spin_orbit_coupling_included": true, "bare_ionisation_energy_eV": 4.82, "bare_electron_affinity_eV": 1.56}, "fit": "6 cells of La₂O₂Se(0001) on 2 of MgTe₂O₅(010), with [1-100] along [100], in 85.7 Å² and 218 atoms; the film is strained by +2.3% and −2.8% in the plane and +0.3% along its normal", "values": {"valence_offset_eV": 1.16, "conduction_offset_eV": 1.15, "work_of_separation_J_per_m2": 0.91, "shortest_distance_across_A": 1.97, "interface_dipole_eV": -0.42, "alignment": "staggered (type II), with the lower conduction edge in MgTe₂O₅ and the higher valence edge in La₂O₂Se"}, "standard_errors": {}, "definitions": {"valence_offset_eV": "The film's valence edge less the substrate's.", "conduction_offset_eV": "The film's conduction edge less the substrate's.", "work_of_separation_J_per_m2": "The energy to part the interface into two relaxed slabs, with the film still strained.", "shortest_distance_across_A": "The shortest distance between an atom of the substrate and one of the film.", "interface_dipole_eV": "How far joining raises the film's levels against the substrate's, from where a common vacuum level puts them."}, "search": ["the learned potential PET-MAD, with D3's dispersion, relaxed 32 placings, and has a work of separation of 1.00 J/m² for this one", "MgTe₂O₅ ends, before relaxing and in one cell of its face, in MgO₃, Te₂ at 1.0 Å, O₂ at 1.6 Å, O₂ at 2.5 Å", "La₂O₂Se ends, before relaxing and in one cell of its face, in O, La at 0.6 Å, Se at 2.7 Å"], "other_endings": [], "bonding": "shortest distance across 1.97 Å (O–Mg, the film's atom first); contacts within 1.17 times their covalent radii and 0.7 Å of both atoms' shortest: O–Mg 2.3 per nm² at 1.97–2.01 Å, La–O 5.8 per nm² at 2.53–2.90 Å", "structure": {"cell_A": [[0.0, 7.217, 0.0], [-11.879, 0.0, 0.0], [0.0, 0.0, 56.0]], "symbols": "Mg O O O Te Te O O O O Te Te O O O Mg Mg O O O Te Te O O O O Te Te O O O Mg Mg O O O Te Te O O O O Te Te O O O Mg Mg O O O Te Te O O O O Te Te O O O Mg Mg O O O Te Te O O O O Te Te O O O Mg Mg O O O Te Te O O O O Te Te O O O Mg Mg O O O Te Te O O O O Te Te O O O Mg Mg O O O Te Te O O O O Te Te O O O Mg O La Se La O O La Se La O O La Se La O O La Se La O O La Se La O O La Se La O O La Se La O O La Se La O O La Se La O O La Se La O O La Se La O O La Se La O O La Se La O O La Se La O O La Se La O O La Se La O O La Se La O O La Se La O", "substrate_atoms": 128, "positions_from_the_learned_potential_A": [[-1.49, 0.01, 7.51], [-4.46, 3.61, 7.21], [-3.05, 6.09, 7.16], [-5.87, 1.14, 7.16], [-3.01, 4.53, 8.17], [-5.9, 2.69, 8.17], [-0.94, 5.82, 8.78], [-2.03, 1.41, 8.78], [-4.03, 4.99, 9.71], [-4.89, 2.22, 9.71], [-11.85, 6.26, 10.32], [-2.99, 0.96, 10.32], [-0.27, 4.67, 11.26], [-2.7, 2.55, 11.26], [-1.48, 0.01, 11.25], [-4.46, 3.61, 11.31], [-1.48, 3.61, 12.55], [-4.45, 0.0, 12.6], [-5.64, 2.53, 12.65], [-3.26, 4.68, 12.65], [-5.9, 0.96, 13.59], [-3.0, 6.26, 13.59], [-1.88, 2.23, 14.11], [-1.09, 4.99, 14.11], [-4.85, 1.38, 15.08], [-4.06, 5.84, 15.08], [-2.94, 2.65, 15.6], [-0.03, 4.57, 15.6], [-2.67, 1.07, 16.54], [-0.3, 6.14, 16.54], [-1.48, 3.61, 16.59], [-4.45, 0.0, 16.64], [-1.48, 0.0, 17.84], [-4.45, 3.61, 17.89], [-3.26, 6.14, 17.94], [-5.64, 1.07, 17.94], [-3.0, 4.57, 18.88], [-5.9, 2.65, 18.88], [-1.09, 5.84, 19.41], [-1.88, 1.38, 19.41], [-4.06, 4.99, 20.37], [-4.85, 2.23, 20.37], [-0.03, 6.26, 20.9], [-2.94, 0.96, 20.9], [-0.3, 4.68, 21.84], [-2.67, 2.53, 21.84], [-1.48, 0.0, 21.88], [-4.45, 3.61, 21.94], [-1.51, 3.6, 23.06], [-4.46, 7.2, 23.32], [-5.62, 2.55, 23.36], [-3.27, 4.68, 23.23], [-5.88, 0.97, 24.32], [-2.94, 6.23, 24.18], [-2.01, 2.12, 24.51], [-1.1, 4.93, 24.67], [-4.84, 1.35, 25.86], [-3.85, 5.74, 25.77], [-2.7, 2.62, 26.18], [-11.67, 4.42, 25.93], [-2.46, 1.02, 27.09], [-0.07, 5.7, 27.26], [-0.95, 3.16, 26.88], [-4.2, 7.12, 27.17], [-7.43, 0.01, 7.51], [-10.4, 3.61, 7.21], [-8.99, 6.09, 7.16], [-11.81, 1.14, 7.16], [-8.95, 4.53, 8.17], [-11.84, 2.69, 8.17], [-6.88, 5.82, 8.78], [-7.97, 1.41, 8.78], [-9.97, 4.99, 9.71], [-10.83, 2.22, 9.71], [-5.91, 6.26, 10.32], [-8.93, 0.96, 10.32], [-6.21, 4.67, 11.26], [-8.64, 2.55, 11.26], [-7.42, 0.01, 11.25], [-10.39, 3.61, 11.31], [-7.42, 3.61, 12.55], [-10.39, 0.0, 12.6], [-11.58, 2.53, 12.65], [-9.2, 4.68, 12.65], [-11.84, 0.96, 13.59], [-8.94, 6.26, 13.59], [-7.82, 2.23, 14.11], [-7.03, 4.99, 14.11], [-10.79, 1.38, 15.08], [-10.0, 5.84, 15.08], [-8.87, 2.65, 15.6], [-5.97, 4.57, 15.6], [-8.61, 1.07, 16.54], [-6.23, 6.14, 16.54], [-7.42, 3.61, 16.59], [-10.39, 0.0, 16.64], [-7.42, 0.0, 17.84], [-10.39, 3.61, 17.89], [-9.2, 6.14, 17.94], [-11.58, 1.07, 17.94], [-8.94, 4.57, 18.88], [-11.84, 2.65, 18.88], [-7.03, 5.84, 19.41], [-7.82, 1.38, 19.41], [-10.0, 4.99, 20.37], [-10.79, 2.23, 20.37], [-5.97, 6.26, 20.9], [-8.87, 0.96, 20.9], [-6.23, 4.68, 21.84], [-8.61, 2.53, 21.84], [-7.42, 0.0, 21.88], [-10.39, 3.61, 21.94], [-7.41, 3.59, 23.19], [-10.3, 0.03, 23.22], [-11.6, 2.56, 23.2], [-9.18, 4.66, 23.35], [-11.87, 0.94, 24.09], [-8.84, 6.3, 24.19], [-7.84, 2.21, 24.87], [-6.89, 4.97, 24.82], [-10.98, 1.42, 25.66], [-9.86, 5.99, 25.75], [-8.88, 2.77, 26.35], [-5.82, 4.43, 26.28], [-8.95, 1.22, 27.37], [-5.94, 5.93, 27.39], [-7.36, 3.59, 27.28], [-10.71, 0.1, 27.1], [-1.61, 1.39, 48.84], [-3.59, 0.21, 48.29], [-1.62, 6.21, 46.21], [-1.61, 1.38, 44.13], [-3.59, 0.15, 43.49], [-1.61, 1.4, 41.72], [-3.59, 0.17, 41.09], [-1.61, 6.19, 39.02], [-1.61, 1.38, 36.95], [-3.59, 0.15, 36.32], [-1.61, 1.4, 34.54], [-3.59, 0.16, 33.9], [-1.59, 6.25, 31.79], [-1.59, 1.37, 29.52], [-3.84, 7.19, 29.11], [-5.57, 1.39, 48.84], [-7.55, 0.21, 48.29], [-5.57, 6.21, 46.21], [-5.57, 1.38, 44.13], [-7.55, 0.15, 43.49], [-5.57, 1.4, 41.72], [-7.55, 0.17, 41.09], [-5.57, 6.19, 39.02], [-5.57, 1.38, 36.95], [-7.55, 0.15, 36.32], [-5.57, 1.4, 34.54], [-7.56, 0.16, 33.89], [-5.59, 6.13, 31.91], [-5.62, 1.34, 29.94], [-7.5, 0.13, 29.49], [-3.59, 5.0, 48.84], [-5.57, 3.82, 48.29], [-3.59, 2.6, 46.21], [-3.59, 4.99, 44.13], [-5.57, 3.76, 43.49], [-3.59, 5.01, 41.72], [-5.57, 3.78, 41.09], [-3.59, 2.58, 39.02], [-3.59, 4.99, 36.95], [-5.57, 3.76, 36.32], [-3.59, 5.01, 34.54], [-5.57, 3.77, 33.91], [-3.56, 2.49, 31.9], [-3.63, 4.88, 29.92], [-5.43, 3.63, 29.27], [-9.53, 1.39, 48.84], [-11.51, 0.21, 48.29], [-9.53, 6.21, 46.21], [-9.53, 1.38, 44.13], [-11.51, 0.15, 43.49], [-9.53, 1.4, 41.72], [-11.51, 0.17, 41.09], [-9.53, 6.19, 39.02], [-9.53, 1.38, 36.95], [-11.51, 0.15, 36.32], [-9.53, 1.4, 34.54], [-11.51, 0.18, 33.88], [-9.56, 6.15, 31.8], [-9.43, 1.45, 29.83], [-11.35, 0.43, 28.97], [-7.55, 5.0, 48.84], [-9.53, 3.82, 48.29], [-7.55, 2.6, 46.21], [-7.55, 4.99, 44.13], [-9.53, 3.76, 43.49], [-7.55, 5.01, 41.72], [-9.53, 3.78, 41.09], [-7.55, 2.58, 39.02], [-7.55, 4.99, 36.95], [-9.53, 3.76, 36.32], [-7.55, 5.01, 34.54], [-9.54, 3.8, 33.89], [-7.54, 2.67, 31.88], [-7.47, 5.04, 29.51], [-9.63, 3.83, 29.04], [-11.51, 5.0, 48.84], [-1.61, 3.82, 48.29], [-11.51, 2.6, 46.21], [-11.51, 4.99, 44.13], [-1.61, 3.76, 43.49], [-11.51, 5.01, 41.72], [-1.61, 3.78, 41.09], [-11.51, 2.58, 39.02], [-11.51, 4.99, 36.95], [-1.61, 3.76, 36.32], [-11.51, 5.01, 34.54], [-1.6, 3.78, 33.89], [-11.53, 2.56, 31.83], [-11.56, 4.9, 29.68], [-1.71, 3.68, 29.41]], "relaxed_positions_A": [[-1.49, 0.01, 7.51], [-4.46, 3.61, 7.21], [-3.05, 6.09, 7.16], [-5.87, 1.14, 7.16], [-3.01, 4.53, 8.17], [-5.9, 2.69, 8.17], [-0.94, 5.82, 8.78], [-2.03, 1.41, 8.78], [-4.03, 4.99, 9.71], [-4.89, 2.22, 9.71], [-11.85, 6.26, 10.32], [-2.99, 0.96, 10.32], [-0.27, 4.67, 11.26], [-2.7, 2.55, 11.26], [-1.48, 0.01, 11.25], [-4.46, 3.61, 11.31], [-1.48, 3.61, 12.55], [-4.45, 0.0, 12.6], [-5.64, 2.53, 12.65], [-3.26, 4.68, 12.65], [-5.9, 0.96, 13.59], [-3.0, 6.26, 13.59], [-1.88, 2.23, 14.11], [-1.09, 4.99, 14.11], [-4.85, 1.38, 15.08], [-4.06, 5.84, 15.08], [-2.94, 2.65, 15.6], [-0.03, 4.57, 15.6], [-2.67, 1.07, 16.54], [-0.3, 6.14, 16.54], [-1.48, 3.61, 16.59], [-4.45, 0.0, 16.64], [-1.48, 0.0, 17.84], [-4.45, 3.61, 17.89], [-3.26, 6.14, 17.94], [-5.64, 1.07, 17.94], [-3.0, 4.57, 18.88], [-5.9, 2.65, 18.88], [-1.09, 5.84, 19.41], [-1.88, 1.38, 19.41], [-4.06, 4.99, 20.37], [-4.85, 2.23, 20.37], [-0.03, 6.26, 20.9], [-2.94, 0.96, 20.9], [-0.3, 4.68, 21.84], [-2.67, 2.53, 21.84], [-1.48, 0.0, 21.88], [-4.45, 3.61, 21.94], [-1.52, 3.6, 23.08], [-4.49, 7.21, 23.3], [-5.62, 2.55, 23.36], [-3.27, 4.71, 23.18], [-5.85, 0.98, 24.34], [-2.95, 6.24, 24.17], [-2.02, 2.18, 24.54], [-1.12, 4.97, 24.64], [-4.77, 1.35, 25.84], [-3.83, 5.72, 25.74], [-2.61, 2.63, 26.26], [-11.65, 4.44, 25.84], [-2.37, 0.99, 27.09], [-0.05, 5.68, 27.19], [-0.83, 3.15, 26.82], [-4.14, 7.11, 27.16], [-7.43, 0.01, 7.51], [-10.4, 3.61, 7.21], [-8.99, 6.09, 7.16], [-11.81, 1.14, 7.16], [-8.95, 4.53, 8.17], [-11.84, 2.69, 8.17], [-6.88, 5.82, 8.78], [-7.97, 1.41, 8.78], [-9.97, 4.99, 9.71], [-10.83, 2.22, 9.71], [-5.91, 6.26, 10.32], [-8.93, 0.96, 10.32], [-6.21, 4.67, 11.26], [-8.64, 2.55, 11.26], [-7.42, 0.01, 11.25], [-10.39, 3.61, 11.31], [-7.42, 3.61, 12.55], [-10.39, 0.0, 12.6], [-11.58, 2.53, 12.65], [-9.2, 4.68, 12.65], [-11.84, 0.96, 13.59], [-8.94, 6.26, 13.59], [-7.82, 2.23, 14.11], [-7.03, 4.99, 14.11], [-10.79, 1.38, 15.08], [-10.0, 5.84, 15.08], [-8.87, 2.65, 15.6], [-5.97, 4.57, 15.6], [-8.61, 1.07, 16.54], [-6.23, 6.14, 16.54], [-7.42, 3.61, 16.59], [-10.39, 0.0, 16.64], [-7.42, 0.0, 17.84], [-10.39, 3.61, 17.89], [-9.2, 6.14, 17.94], [-11.58, 1.07, 17.94], [-8.94, 4.57, 18.88], [-11.84, 2.65, 18.88], [-7.03, 5.84, 19.41], [-7.82, 1.38, 19.41], [-10.0, 4.99, 20.37], [-10.79, 2.23, 20.37], [-5.97, 6.26, 20.9], [-8.87, 0.96, 20.9], [-6.23, 4.68, 21.84], [-8.61, 2.53, 21.84], [-7.42, 0.0, 21.88], [-10.39, 3.61, 21.94], [-7.41, 3.6, 23.26], [-10.3, 0.03, 23.2], [-11.6, 2.55, 23.19], [-9.17, 4.69, 23.33], [-11.85, 0.95, 24.08], [-8.82, 6.31, 24.19], [-7.85, 2.25, 24.93], [-6.9, 5.0, 24.86], [-10.93, 1.4, 25.62], [-9.82, 6.0, 25.73], [-8.91, 2.78, 26.41], [-5.86, 4.43, 26.34], [-8.97, 1.22, 27.4], [-5.89, 5.95, 27.41], [-7.42, 3.67, 27.31], [-10.71, 0.08, 27.11], [-1.65, 1.36, 48.83], [-3.63, 0.17, 48.27], [-1.65, 6.17, 46.19], [-1.65, 1.34, 44.11], [-3.63, 0.12, 43.48], [-1.65, 1.37, 41.7], [-3.63, 0.14, 41.07], [-1.65, 6.15, 39.0], [-1.65, 1.34, 36.93], [-3.63, 0.12, 36.3], [-1.65, 1.37, 34.53], [-3.63, 0.13, 33.9], [-1.63, 6.17, 31.77], [-1.64, 1.31, 29.61], [-3.81, 7.19, 29.1], [-5.61, 1.36, 48.83], [-7.59, 0.17, 48.27], [-5.61, 6.17, 46.19], [-5.61, 1.34, 44.11], [-7.59, 0.12, 43.48], [-5.61, 1.37, 41.7], [-7.59, 0.14, 41.07], [-5.61, 6.15, 39.0], [-5.61, 1.34, 36.93], [-7.59, 0.12, 36.3], [-5.61, 1.37, 34.53], [-7.6, 0.13, 33.89], [-5.62, 6.09, 31.88], [-5.65, 1.29, 29.91], [-7.56, 0.07, 29.48], [-3.63, 4.96, 48.83], [-5.61, 3.78, 48.27], [-3.63, 2.56, 46.19], [-3.63, 4.95, 44.11], [-5.61, 3.72, 43.48], [-3.63, 4.98, 41.7], [-5.61, 3.75, 41.07], [-3.63, 2.55, 39.0], [-3.63, 4.95, 36.93], [-5.61, 3.72, 36.3], [-3.63, 4.98, 34.53], [-5.6, 3.74, 33.91], [-3.61, 2.46, 31.87], [-3.68, 4.83, 29.9], [-5.46, 3.57, 29.2], [-9.57, 1.36, 48.83], [-11.55, 0.17, 48.27], [-9.57, 6.17, 46.19], [-9.57, 1.34, 44.11], [-11.55, 0.12, 43.48], [-9.57, 1.37, 41.7], [-11.55, 0.14, 41.07], [-9.57, 6.15, 39.0], [-9.57, 1.34, 36.93], [-11.55, 0.12, 36.3], [-9.57, 1.37, 34.53], [-11.55, 0.14, 33.88], [-9.61, 6.1, 31.78], [-9.48, 1.38, 29.87], [-11.39, 0.32, 28.99], [-7.59, 4.96, 48.83], [-9.57, 3.78, 48.27], [-7.59, 2.56, 46.19], [-7.59, 4.95, 44.11], [-9.57, 3.72, 43.48], [-7.59, 4.98, 41.7], [-9.57, 3.75, 41.07], [-7.59, 2.55, 39.0], [-7.59, 4.95, 36.93], [-9.57, 3.72, 36.3], [-7.59, 4.98, 34.53], [-9.58, 3.76, 33.89], [-7.57, 2.63, 31.86], [-7.54, 4.99, 29.6], [-9.67, 3.79, 29.02], [-11.55, 4.96, 48.83], [-1.65, 3.78, 48.27], [-11.55, 2.56, 46.19], [-11.55, 4.95, 44.11], [-1.65, 3.72, 43.48], [-11.55, 4.98, 41.7], [-1.65, 3.75, 41.07], [-11.55, 2.55, 39.0], [-11.55, 4.95, 36.93], [-1.65, 3.72, 36.3], [-11.55, 4.98, 34.53], [-1.65, 3.74, 33.89], [-11.58, 2.54, 31.79], [-11.61, 4.87, 29.65], [-1.79, 3.61, 29.3]], "largest_force_eV_per_A": 0.034}, "run_times": ["structure search with the learned potential PET-MAD and D3 (218 atoms): 415 s on 16 vCPUs (Intel Xeon).", "r²SCAN+rVV10 potentials and edges of a bulk crystal in our DFT code, 2 runs (5 to 32 atoms): 5 to 8 s each on 16 vCPUs (AMD EPYC).", "HSE06 band edges of a bulk crystal in our DFT code (32 atoms): 12 s on 60 vCPUs (AMD EPYC).", "HSE06 band edges of a bulk crystal in our DFT code (5 atoms): 7 s on 16 vCPUs (AMD EPYC).", "r²SCAN+rVV10 relaxation of a slab in our DFT code, 3 runs (90 to 218 atoms): 148 to 883 s each on 16 vCPUs (AMD EPYC, Intel Xeon).", "r²SCAN+rVV10 single point of a slab in our DFT code, 3 runs (90 to 218 atoms): 133 to 731 s each on 16 vCPUs (Intel Xeon)."]}